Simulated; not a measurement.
{"property": "local vibrational modes of a defect", "host": "bixbyite Sc₂O₃", "formula": "Sc2O3", "defect": "Al on a site of Sc paired with a vacancy of O", "symbol": "Al_Sc–v_O", "charge": "+2", "space_group_of_the_host": "Ia-3", "series": ["Local modes of Al on a site of Sc paired with another defect, in bixbyite Sc₂O₃", "Local modes of Al_Sc–v_O in bixbyite Sc₂O₃, by charge", "Local modes of Al_Sc–v_O(+2) across hosts"], "method": "Every value is calculated by DFT, and not measured, in the plane-wave PAW program VASP 6.6.1, and is in the meta-GGA r²SCAN unless it's under another method's name. The cell has 80 sites, on the lattice of r²SCAN in our DFT code, with one mean-value k-point, a cutoff of 500 eV and the PAW files Al, O_GW_new and Sc_sv_GW. Its charge has a uniform background, and its forces no correction for that. Each run began with a rough one in PBEsol, from neutral atoms, whose mismatch in charge can set off a BRMIX warning there. The form and spin that it starts from were the lowest at this charge in HSE06, in a search of many sites, shapes and spins in our DFT code, on an earlier build, in which this charge is stable for some Fermi levels. That leaves out states whose carrier spreads into the host's bands. Such a search misses a lower form in about 4% of cases. r²SCAN relaxed that start, and moved the light atom (Al#1) by ±0.02 Å along three axes. The other force constants began as the perfect supercell's in r²SCAN, with guessed springs for new bonds. Those that a local mode needs were then calculated, by further moves along it, until at least 95% of it lay along calculated moves. That analysis is by our own code. To compare methods, the screened hybrid HSE06 and the GGAs PBEsol and RPBE were each set to relax the defect in that cell, and to move one light atom there along its stiffest axis. All keep that one lattice. Each method's own would change its values. There is no dispersion term, spin–orbit coupling, temperature or zero-point expansion of the lattice.", "lab_check": "For modes of heavier atoms, r²SCAN passed a check against 45 measured lines in semiconductors, with none in an oxide. It found no mode for one. Its harmonic values of the rest were 2.0% off on average and 9% at worst, and its changes between defects in one host were 8% off, with the right sign in 269 of the 270 that were over 3%. HSE06 was about 2% off, and PBEsol and RPBE 3 to 4% too low. Over both H and heavier atoms, 45 isotope shifts were 4.6% off. Most of the measured lines were read in abstracts, reviews and tables, and no mode in a gap of the host's bands was among them.", "known_error": "In 95 defects in oxides, nitrides and other crystals with wide gaps, a cell of about twice this size changed local modes by 0.5% on average and 2.6% at most, but for one that relaxed otherwise. A 2×2×2 k-mesh changed those of about 120 defects by 0.2% on average and 3% at most. Harder PAW files at 950 eV changed 115 defects' modes by 0.5% on average and 7% at most. Moving every atom changed three defects' by at most 0.2%. A mode near a band's edge can count as local in one cell and not in another, and one can be missed if it's weakly localised, above all in a gap, or if it lies mostly on a displaced neighbour. Under 1,000 cm⁻¹ HSE06's values, which come from its forces, are now and then rough. ", "definitions": "A local mode here lies outside the perfect crystal's phonon bands (over 1% above their top, or in a gap and 2.5% clear of them), and has at least 30% of its kinetic energy on the light atoms and their neighbours. The defect's other atoms may have modes of their own, which are given apart, and only where they were calculated and lie over 2% above the bands. The point group is that of the atoms within about 3 Å of the defect, to 0.05 Å. Modes that it makes degenerate are given as one, at their mean, since the cell's shape and its k-points can split them, and can lower the point group too. Wavenumbers are harmonic unless they're called anharmonic, and are for each element's commonest isotope. Whether a mode shows in infrared absorption or Raman scattering isn't calculated. A light atom's force constants and own wavenumbers are with every other atom held, along its three principal axes, and aren't lines of a spectrum. Its quartiles are those of the wavenumbers among which its kinetic energy along that axis is shared once all atoms move. Inside the host's bands these are rough, since they rest mostly on the perfect crystal's force constants, and are no sharp lines. A small v is a vacancy.", "notes": ["In the search r²SCAN preferred a somewhat different structure, so in r²SCAN this one may be metastable.", "In the run with a net spin of 2 μB the energy stopped changing before the density was self-consistent, so that energy is rough."], "structure_in_r²SCAN": {"shape": "One Al lies 0.33 Å from a 6-fold site of Sc, with 5 O at 1.83 to 1.95 Å. A 4-fold site of O is empty, 2.44 Å from the Al.", "point_group": "C1", "atoms_Å": {"Al#1": "0.000 0.000 0.000", "O#2": "-0.724 1.105 1.267", "O#3": "1.361 -1.019 0.823", "O#4": "1.329 0.690 -1.165", "O#5": "-1.140 -1.424 0.629", "O#6": "-1.195 0.842 -1.298"}, "largest_force_left_eV/Å": 0.005}, "electrons_in_r²SCAN": {"net_spin_μB": 0, "least_gap_within_one_spin_at_the_k_point_eV": 4.13, "energies_of_other_net_spins_above_it_unrelaxed_eV": {"2 μB": 4.12}}, "top_of_the_host's_phonon_bands_in_r²SCAN": "703 cm⁻¹, from the force constants of a perfect cell of 160 sites. Those lack the long-range field of the longest longitudinal optical waves, which may lie higher, or in a gap. Without that field a gap among the optical bands can also close, and a mode in it then isn't listed.", "local_modes": "In r²SCAN none was found about Al#1, whose motion is shared among the host's own modes, or only weakly localised.", "light_atoms_in_r²SCAN": [{"atom": "Al#1", "neighbours_Å": {"O#2": 1.83, "O#3": 1.889, "O#4": 1.897, "O#5": 1.929, "O#6": 1.955}, "principal_axes": [{"axis": "-0.57 0.47 0.68", "force_constant_eV/Å²": 21.4, "own_wavenumber_cm⁻¹": 465, "quartiles_cm⁻¹": [300, 460, 570]}, {"axis": "-0.01 0.82 -0.57", "force_constant_eV/Å²": 17.4, "own_wavenumber_cm⁻¹": 418, "quartiles_cm⁻¹": [320, 410, 460]}, {"axis": "0.82 0.33 0.46", "force_constant_eV/Å²": 14.7, "own_wavenumber_cm⁻¹": 385, "quartiles_cm⁻¹": [280, 360, 430]}]}], "own_wavenumber_of_Al#1_along_its_stiffest_axis": {"by_method_cm⁻¹": {"r²SCAN": 465, "HSE06": 463, "PBEsol": 446, "RPBE": 453}, "methods'_range_as_%_of_their_mean": 4.2}, "bonds_by_method_Å": {"mean from Al#1 to O#2, O#3 and O#4": {"r²SCAN": 1.872, "HSE06": 1.874, "PBEsol": 1.884, "RPBE": 1.877}}, "host_crystal": {"primitive_cell_Å": ["4.9169 4.9169 4.9169", "4.9169 -4.9169 -4.9169", "-4.9169 4.9169 -4.9169"], "supercell_matrices": {"80 sites": [[1, 0, 1], [0, 1, 1], [-1, -1, 0]]}}, "run_times": ["r²SCAN relaxation, force constants and local modes, in VASP, in the small cell (79 atoms): 1,853 s on 16 vCPUs (Intel Xeon).", "HSE06 relaxation and displacements, in VASP, in the small cell (79 atoms): 1,751 s on 32 vCPUs (Intel Xeon).", "PBEsol relaxation and displacements, in VASP, in the small cell (79 atoms): 640 s on 16 vCPUs (AMD EPYC).", "RPBE relaxation and displacements, in VASP, in the small cell (79 atoms): 808 s on 16 vCPUs (AMD EPYC).", "r²SCAN single point at another spin, in VASP, in the small cell (79 atoms): 353 s on 16 vCPUs (Intel Xeon)."]}